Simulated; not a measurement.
{"material": "amorphous Al₅₂Si₄₈ oxide", "family": "silicate, aluminate and oxynitride glasses", "design": {"Al": 52, "Mg": 0, "Sr": 0, "La": 0, "Y": 0, "Sc": 0, "Ta": 0, "Ti": 0, "nitrogen": 0}, "nominal_atomic_percent": {"Al": 18.98, "Si": 17.52, "O": 63.5}, "method": "One small cell of this glass, which a learned potential quenched from the melt. r²SCAN in the DFT code relaxed the atoms without spin, in a cell whose volume the potential had set, and HSE06 was run on the result. A gap lies between a cell's highest filled and lowest empty levels at Γ, so tail and defect states count. The formation energy is from the elements' crystals and O₂ and N₂ molecules, with no correction. The quench is many orders of magnitude faster than any real melt's, and the glass has no hydrogen or pores, so a deposited film may be denser or lighter. This composition may crystallise or unmix when it is really melted.", "check_against_measurements": "None of these values has been checked against measurements.", "atoms_in_the_cell": {"Al": 14, "O": 49, "Si": 14}, "shows_crystalline_order": false, "formation_energy_ev_per_atom": -2.994, "r2scan_gap_ev": 4.677, "hse06_gap_ev": 5.805, "relaxation": {"converged": true, "steps": 4, "energy_change_ev": -0.082, "largest_force_left_ev_per_angstrom": 0.057}, "structure_from_the_learned_potential": {"cubic_cell_side_angstrom": 10.114, "positions_angstrom": {"Al": [[4.089, 4.538, 1.675], [7.919, 0.358, 9.153], [3.477, 8.809, 1.646], [4.982, 3.915, 5.577], [0.474, 9.732, 0.883], [1.792, 1.392, 5.285], [8.587, 5.45, 7.525], [9.417, 1.207, 6.61], [0.262, 6.672, 5.446], [0.173, 2.015, 9.935], [7.111, 5.599, 1.86], [3.529, 1.853, 3.247], [6.311, 3.17, 3.392], [1.222, 7.262, 0.059]], "O": [[3.87, 1.712, 9.21], [1.332, 5.333, 5.027], [0.419, 6.088, 0.961], [3.863, 8.241, 3.201], [1.866, 8.569, 1.086], [0.042, 4.708, 7.694], [2.148, 2.73, 4.038], [1.62, 1.084, 0.354], [2.452, 3.475, 7.804], [6.792, 6.891, 0.8], [7.278, 4.294, 7.69], [0.382, 4.248, 2.883], [9.226, 0.686, 0.207], [0.17, 9.97, 2.578], [5.573, 9.903, 4.393], [7.833, 1.984, 6.429], [5.125, 2.845, 7.095], [4.878, 6.913, 8.046], [5.804, 4.363, 2.181], [0.246, 0.334, 5.229], [7.027, 1.823, 8.859], [8.429, 7.047, 8.2], [2.931, 1.271, 6.664], [4.209, 5.399, 5.941], [4.587, 8.107, 0.359], [0.112, 2.063, 8.196], [6.633, 4.286, 4.862], [8.721, 5.817, 5.712], [3.774, 0.468, 1.646], [0.071, 7.914, 4.255], [6.855, 9.218, 9.564], [6.91, 1.619, 3.001], [0.11, 8.494, 9.497], [6.421, 9.281, 2.01], [4.742, 2.797, 4.182], [4.093, 8.201, 5.81], [6.341, 6.792, 5.831], [3.063, 0.376, 4.288], [8.384, 4.56, 1.405], [8.151, 9.644, 4.08], [0.452, 3.553, 0.385], [3.512, 2.803, 1.546], [8.913, 9.811, 7.695], [7.406, 6.318, 3.415], [0.402, 7.7, 6.891], [4.273, 5.443, 0.225], [2.991, 4.963, 2.939], [0.567, 2.591, 6.003], [2.532, 6.946, 9.139]], "Si": [[4.803, 6.838, 6.409], [9.773, 9.428, 3.988], [4.122, 9.163, 4.482], [9.978, 4.653, 1.388], [9.497, 8.23, 8.002], [3.589, 2.275, 7.702], [7.282, 5.855, 4.912], [1.722, 4.395, 3.771], [0.85, 3.377, 7.41], [3.191, 1.533, 0.543], [6.936, 2.736, 7.556], [4.077, 6.752, 9.446], [6.805, 0.037, 3.344], [6.29, 8.379, 0.66]]}}, "structure_relaxed_by_dft": {"cubic_cell_side_angstrom": 10.114, "positions_angstrom": {"Al": [[4.095, 4.541, 1.671], [7.906, 0.352, 9.173], [3.471, 8.799, 1.65], [5.004, 3.913, 5.56], [0.479, 9.725, 0.881], [1.781, 1.403, 5.289], [8.569, 5.461, 7.525], [9.405, 1.215, 6.614], [0.281, 6.688, 5.439], [0.15, 2.025, 9.959], [7.139, 5.582, 1.836], [3.523, 1.85, 3.262], [6.326, 3.157, 3.368], [1.221, 7.259, 0.046]], "O": [[3.868, 1.738, 9.215], [1.368, 5.348, 5.05], [0.364, 6.102, 0.917], [3.87, 8.233, 3.202], [1.857, 8.548, 1.104], [0.032, 4.725, 7.714], [2.151, 2.749, 4.049], [1.616, 1.081, 0.332], [2.429, 3.478, 7.836], [6.81, 6.869, 0.768], [7.27, 4.292, 7.698], [0.387, 4.326, 2.897], [9.214, 0.687, 0.231], [0.177, 9.994, 2.578], [5.566, 9.912, 4.392], [7.823, 1.993, 6.423], [5.122, 2.848, 7.091], [4.896, 6.897, 8.037], [5.812, 4.365, 2.174], [0.239, 0.33, 5.237], [7.025, 1.826, 8.872], [8.425, 7.051, 8.216], [2.939, 1.288, 6.663], [4.221, 5.379, 5.959], [4.587, 8.084, 0.372], [0.051, 2.1, 8.222], [6.637, 4.287, 4.83], [8.729, 5.827, 5.713], [3.746, 0.466, 1.651], [0.08, 7.906, 4.222], [6.846, 9.205, 9.581], [6.909, 1.595, 2.969], [0.107, 8.502, 9.496], [6.422, 9.233, 2.033], [4.762, 2.781, 4.175], [4.085, 8.181, 5.804], [6.341, 6.79, 5.795], [3.056, 0.37, 4.298], [8.39, 4.496, 1.403], [8.15, 9.621, 4.072], [0.513, 3.551, 0.413], [3.496, 2.801, 1.561], [8.895, 9.819, 7.708], [7.465, 6.304, 3.387], [0.404, 7.722, 6.881], [4.261, 5.43, 0.203], [3.006, 4.984, 2.938], [0.567, 2.583, 6.029], [2.532, 6.962, 9.114]], "Si": [[4.82, 6.823, 6.4], [9.773, 9.422, 3.981], [4.129, 9.152, 4.483], [9.987, 4.658, 1.391], [9.494, 8.236, 8.002], [3.573, 2.298, 7.707], [7.31, 5.862, 4.885], [1.734, 4.435, 3.773], [0.825, 3.389, 7.435], [3.178, 1.542, 0.548], [6.937, 2.729, 7.564], [4.068, 6.747, 9.423], [6.803, 0.02, 3.347], [6.292, 8.353, 0.674]]}}, "run_times": ["a learned potential's quench at 7 K/ps in LAMMPS, 4 melts to a run, 4 runs (400 atoms): 4,923 to 5,080 s each on 4 vCPUs (AMD EPYC).", "a learned potential's quench of 6 small cells in LAMMPS (82 atoms): 286 s on 4 vCPUs (AMD EPYC).", "r²SCAN relaxation, 6 runs (77 to 82 atoms): 20 to 50 s each on 16 vCPUs (AMD EPYC, Intel Xeon).", "r²SCAN single point, 6 runs (77 to 82 atoms): 5 to 10 s each on 16 vCPUs (AMD EPYC).", "HSE06 single point, 6 runs (77 to 82 atoms): 12 to 30 s each on 16 vCPUs (AMD EPYC, Intel Xeon)."]}